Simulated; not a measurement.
{"material": "P-3m1 SrMg₂As₂(0001) on I4/mmm K₂HgO₂(001)", "family": "junctions of semiconductors and insulators", "design": {"substrate": "K2HgO2", "film": "SrMg2As2", "fit": 1}, "method": "One abrupt interface between two stoichiometric slabs in vacuum, at 0 K, with the film strained to the substrate. Indices are on the axes of each space group's standard setting. Each crystal was relaxed beforehand in r²SCAN+rVV10 in VASP. The learned potential PET-MAD ranked its faces and endings, and with D3 chose the arrangement, and but for magnetic metals and some other magnets set the film's thinning and inner displacements and each slab's far face, which DFT holds as they are. r²SCAN+rVV10 in our DFT code (PAW, 480 eV, dipole correction) relaxed up to 6 Å on each side of the interface, and the same atoms of each slab alone, for up to three pairs of endings. The values are those of the pair with the highest work of separation less the cost of its two cuts, which is the potential's less what the bare slabs gain in DFT. Band edges are those of the unstrained bulk crystals in HSE06, plus any spin–orbit shift from r²SCAN in VASP, lined up by the atoms' potentials in each slab's middle, and followed to the interface along any field there.", "check_against_measurements": {"summary": "The valence offsets were compared with published measurements on 103 pairs, whatever face was measured, and the conduction offsets on 40, many of them derived from measured gaps. They were 0.91 and 0.93 eV off (root mean square). Half of the valence offsets were within 0.38 eV, but 19 missed by over 1 eV, and the worst by 3.9 eV. Sorted afterwards, those with a face that is said to be made neutral by a partly filled plane, or with a warning of a field, did no better than predicting no change, and those with a gap of over 6 eV were about 1.2 eV off. The work and the dipole are unchecked. About a fifth of the library was added after this comparison: most of its magnets, ordered alloys and semimetals, every crystal of over 24 atoms, and those with Pr, Nd or a noble gas.", "properties": {"valence offset": {"bar": "missed, with a mean error in a change of 0.92 eV, against a bar of 0.35 and 1.76 for predicting no change", "least_change_taken_as_resolved": "0.95 eV"}, "conduction offset": {"bar": "missed, with a mean error in a change of 0.70 eV, against a bar of 0.35 and 1.42 for predicting no change", "least_change_taken_as_resolved": "0.95 eV"}}}, "known_limit": "Our DFT code often warns that a k-mesh, which is shifted off Γ, lacks the crystal's symmetry. For 107 bulk crystals with that warning, the HSE06 gaps were within 0.1 eV of VASP's. Its effect on the slabs is untested.", "warnings": ["Nothing tests how far the two crystals would react in time, or whether this interface could be grown. Other faces, endings or oxygen contents can give very different values."], "substrate": {"formula": "K2HgO2", "space_group": "I4/mmm", "lattice_lengths_A": [3.856, 3.856, 13.988], "face": "(001)", "cells_in_the_ending": 1, "outer_planes_before_relaxing": "K, O at 0.4 Å, Hg at 2.4 Å", "on_the_relaxed_bare_face": "each element's outermost atom lies at a depth of 0.0 Å for K, 0.4 Å for O and 2.4 Å for Hg", "hse06_gap_eV": 3.29, "r2scan_rvv10_gap_without_spin_orbit_coupling_eV": 2.36, "spin_orbit_coupling_included": true, "bare_ionisation_energy_eV": 3.85, "bare_electron_affinity_eV": 0.56}, "film": {"formula": "SrMg2As2", "space_group": "P-3m1", "lattice_lengths_A": [4.402, 4.402, 7.389], "face": "(0001)", "cells_in_the_ending": 1, "outer_planes_before_relaxing": "Mg, As at 0.8 Å, Sr at 2.7 Å", "on_the_relaxed_bare_face": "each element's outermost atom lies at a depth of 0.0 Å for Mg, 0.6 Å for As and 2.6 Å for Sr", "note": "The lattice lengths are the unstrained crystal's, and the bare levels the strained film's.", "hse06_gap_eV": 1.86, "r2scan_rvv10_gap_without_spin_orbit_coupling_eV": 1.7, "spin_orbit_coupling_included": true, "bare_ionisation_energy_eV": 4.22, "bare_electron_affinity_eV": 2.36}, "fit": "7 cells of SrMg₂As₂(0001) on 8 of K₂HgO₂(001), with [1-100] along [010], in 118.9 Å² and 225 atoms; the film is strained by +1.1% and +0.1% in the plane and −0.3% along its normal", "values": {"valence_offset_eV": 2.84, "conduction_offset_eV": 1.41, "work_of_separation_J_per_m2": 0.59, "shortest_distance_across_A": 2.06, "interface_dipole_eV": 3.2, "alignment": "staggered (type II), with the lower conduction edge in K₂HgO₂ and the higher valence edge in SrMg₂As₂"}, "standard_errors": {}, "definitions": {"valence_offset_eV": "The film's valence edge less the substrate's.", "conduction_offset_eV": "The film's conduction edge less the substrate's.", "work_of_separation_J_per_m2": "The energy to part the interface into two relaxed slabs, with the film still strained.", "shortest_distance_across_A": "The shortest distance between an atom of the substrate and one of the film.", "interface_dipole_eV": "How far joining raises the film's levels against the substrate's, from where a common vacuum level puts them."}, "search": ["the learned potential PET-MAD, with D3's dispersion, relaxed 32 placings, and has a work of separation of 0.79 J/m² for this one", "K₂HgO₂ ends, before relaxing and in one cell of its face, in K, O at 0.4 Å, Hg at 2.4 Å", "SrMg₂As₂ ends, before relaxing and in one cell of its face, in Mg, As at 0.8 Å, Sr at 2.7 Å"], "other_endings": [], "bonding": "shortest distance across 2.06 Å (Mg–O, the film's atom first); contacts within 1.17 times their covalent radii and 0.7 Å of both atoms' shortest: Mg–O 4.2 per nm² at 2.06–2.12 Å, Mg–K 3.4 per nm² at 3.21–3.37 Å, As–K 7.6 per nm² at 3.22–3.77 Å", "structure": {"cell_A": [[-7.712, 0.0, 0.0], [-3.856, -15.424, 0.0], [0.0, 0.0, 56.0]], "symbols": "K O Hg O K K O Hg O K K O Hg O K K O Hg O K K O Hg O K K O Hg O K K O Hg O K K O Hg O K K O Hg O K K O Hg O K K O Hg O K K O Hg O K K O Hg O K K O Hg O K K O Hg O K K O Hg O K K O Hg O K K O Hg O K K O Hg O K K O Hg O K K O Hg O K K O Hg O K K O Hg O K K O Hg O K Mg As Sr As Mg Mg As Sr As Mg Mg As Sr As Mg Mg As Sr As Mg Mg As Sr As Mg Mg As Sr As Mg Mg As Sr As Mg Mg As Sr As Mg Mg As Sr As Mg Mg As Sr As Mg Mg As Sr As Mg Mg As Sr As Mg Mg As Sr As Mg Mg As Sr As Mg Mg As Sr As Mg Mg As Sr As Mg Mg As Sr As Mg Mg As Sr As Mg Mg As Sr As Mg Mg As Sr As Mg Mg As Sr As Mg", "substrate_atoms": 120, "positions_from_the_learned_potential_A": [[-5.78, -9.64, 7.61], [-3.85, -7.71, 8.03], [-7.71, -11.57, 10.01], [-7.72, -11.57, 11.98], [-5.78, -9.64, 12.36], [-7.71, -11.57, 14.6], [-5.78, -9.64, 14.99], [-5.78, -9.64, 16.98], [-5.78, -9.64, 18.96], [-7.71, -11.57, 19.36], [-5.78, -9.64, 21.59], [-3.85, -7.71, 22.18], [-7.68, -11.62, 23.79], [-7.66, -11.64, 25.75], [-5.82, -9.75, 26.16], [-5.78, -5.78, 7.61], [-3.85, -3.85, 8.03], [-7.71, -7.71, 10.01], [-7.72, -7.71, 11.98], [-5.78, -5.78, 12.36], [-7.71, -7.71, 14.6], [-5.78, -5.78, 14.99], [-5.78, -5.78, 16.98], [-5.78, -5.78, 18.96], [-7.71, -7.71, 19.36], [-5.78, -5.78, 21.59], [-3.86, -3.87, 21.83], [-7.74, -7.8, 24.15], [-7.77, -7.89, 26.16], [-5.73, -5.59, 26.08], [-5.78, -1.93, 7.61], [-7.7, -15.42, 8.03], [-7.71, -3.85, 10.01], [-7.72, -3.86, 11.98], [-5.78, -1.93, 12.36], [-7.71, -3.86, 14.6], [-5.78, -1.93, 14.99], [-5.78, -1.93, 16.98], [-5.78, -1.93, 18.96], [-7.71, -3.86, 19.36], [-5.78, -1.93, 21.59], [-7.71, -15.42, 21.84], [-7.74, -3.83, 24.19], [-7.7, -3.85, 26.21], [-5.63, -1.9, 26.12], [-9.63, -9.64, 7.61], [-7.7, -7.71, 8.03], [-3.85, -11.57, 10.01], [-3.86, -11.57, 11.98], [-9.64, -9.64, 12.36], [-3.86, -11.57, 14.6], [-9.64, -9.64, 14.99], [-9.64, -9.64, 16.98], [-9.64, -9.64, 18.96], [-3.86, -11.57, 19.36], [-9.64, -9.64, 21.59], [-7.71, -7.71, 22.2], [-3.87, -11.58, 24.19], [-3.85, -11.54, 26.2], [-9.58, -9.81, 26.09], [-1.92, -5.78, 7.61], [-7.7, -3.85, 8.03], [-3.85, -7.71, 10.01], [-3.86, -7.71, 11.98], [-1.93, -5.78, 12.36], [-3.86, -7.71, 14.6], [-1.93, -5.78, 14.99], [-1.93, -5.78, 16.98], [-1.93, -5.78, 18.96], [-3.86, -7.71, 19.36], [-1.93, -5.78, 21.59], [-7.73, -3.86, 22.24], [-3.89, -7.61, 24.14], [-3.94, -7.52, 26.14], [-1.95, -5.68, 26.22], [-1.92, -1.93, 7.61], [-11.56, -15.42, 8.03], [-3.85, -3.85, 10.01], [-3.86, -3.86, 11.98], [-1.93, -1.93, 12.36], [-3.86, -3.86, 14.6], [-1.93, -1.93, 14.99], [-1.93, -1.93, 16.98], [-1.93, -1.93, 18.96], [-3.86, -3.86, 19.36], [-1.93, -1.93, 21.59], [-0.01, -0.0, 22.27], [-3.82, -3.81, 23.79], [-3.79, -3.79, 25.75], [-1.98, -1.9, 26.33], [-5.78, -13.49, 7.61], [-3.85, -11.56, 8.03], [-7.71, -15.42, 10.01], [-3.86, -0.0, 11.98], [-5.78, -13.5, 12.36], [-3.86, 0.0, 14.6], [-5.78, -13.5, 14.99], [-5.78, -13.5, 16.98], [-5.78, -13.5, 18.96], [-3.86, 0.0, 19.36], [-5.78, -13.5, 21.59], [-3.87, -11.57, 22.23], [-3.81, -0.0, 23.81], [-7.64, -15.42, 25.76], [-5.83, -13.52, 26.32], [-9.63, -13.49, 7.61], [-7.7, -11.56, 8.03], [-11.56, -15.42, 10.01], [-0.01, -0.0, 11.98], [-9.64, -13.5, 12.36], [0.0, 0.0, 14.6], [-9.64, -13.5, 14.99], [-9.64, -13.5, 16.98], [-9.64, -13.5, 18.96], [0.0, 0.0, 19.36], [-9.64, -13.5, 21.59], [-7.71, -11.55, 21.83], [-11.57, -15.42, 24.23], [-11.51, -15.41, 26.24], [-9.5, -13.53, 26.11], [-6.32, -2.16, 48.39], [-11.47, -15.38, 47.82], [-8.89, -15.38, 45.82], [-6.33, -2.16, 43.91], [-11.47, -15.38, 43.1], [-6.32, -2.16, 41.2], [-11.47, -15.38, 40.4], [-8.9, -15.38, 38.47], [-6.33, -2.16, 36.54], [-11.47, -15.38, 35.73], [-6.32, -2.16, 33.84], [-11.48, -15.38, 33.08], [-8.95, -15.38, 31.19], [-6.34, -2.11, 29.29], [-11.44, -15.39, 28.23], [-2.47, -4.36, 48.39], [-3.76, -2.16, 47.82], [-1.18, -2.16, 45.82], [-2.47, -4.36, 43.91], [-3.76, -2.16, 43.1], [-2.47, -4.36, 41.2], [-3.76, -2.16, 40.4], [-1.19, -2.16, 38.47], [-2.47, -4.36, 36.54], [-3.76, -2.16, 35.73], [-2.47, -4.36, 33.84], [-3.76, -2.17, 33.05], [-1.14, -2.17, 31.13], [-2.46, -4.39, 29.18], [-3.78, -2.18, 28.93], [-2.47, -8.77, 48.39], [-3.76, -6.57, 47.82], [-8.89, -6.57, 45.82], [-2.47, -8.77, 43.91], [-3.76, -6.57, 43.1], [-2.47, -8.77, 41.2], [-3.76, -6.57, 40.4], [-8.9, -6.57, 38.47], [-2.47, -8.77, 36.54], [-3.76, -6.57, 35.73], [-2.47, -8.77, 33.84], [-3.76, -6.58, 33.05], [-8.94, -6.55, 31.03], [-2.48, -8.91, 29.16], [-3.99, -7.16, 28.09], [-6.32, -6.57, 48.39], [-7.62, -4.36, 47.82], [-5.04, -4.36, 45.82], [-6.33, -6.57, 43.91], [-7.62, -4.36, 43.1], [-6.32, -6.57, 41.2], [-7.61, -4.36, 40.4], [-5.04, -4.36, 38.47], [-6.33, -6.57, 36.54], [-7.62, -4.36, 35.73], [-6.32, -6.57, 33.84], [-7.61, -4.37, 33.06], [-5.05, -4.45, 31.08], [-6.35, -6.45, 29.16], [-7.66, -4.1, 28.22], [-10.18, -13.18, 48.39], [-3.76, -10.98, 47.82], [-8.89, -10.97, 45.82], [-10.18, -13.18, 43.91], [-3.76, -10.97, 43.1], [-10.18, -13.18, 41.2], [-3.76, -10.97, 40.4], [-8.9, -10.97, 38.47], [-10.18, -13.18, 36.54], [-3.76, -10.97, 35.73], [-10.18, -13.18, 33.84], [-3.76, -10.97, 33.06], [-8.91, -10.9, 31.09], [-10.2, -13.24, 29.28], [-3.81, -11.25, 28.21], [-6.32, -10.97, 48.39], [-7.62, -8.77, 47.82], [-5.04, -8.77, 45.82], [-6.33, -10.97, 43.91], [-7.62, -8.77, 43.1], [-6.32, -10.97, 41.2], [-7.61, -8.77, 40.4], [-5.04, -8.77, 38.47], [-6.33, -10.97, 36.54], [-7.62, -8.77, 35.73], [-6.32, -10.97, 33.84], [-7.62, -8.76, 33.05], [-5.08, -8.78, 31.05], [-6.33, -10.92, 29.16], [-7.8, -8.28, 28.12], [-6.32, -15.38, 48.39], [-7.62, -13.18, 47.82], [-5.04, -13.18, 45.82], [-6.33, -15.38, 43.91], [-7.62, -13.18, 43.1], [-6.32, -15.38, 41.2], [-7.61, -13.18, 40.4], [-5.04, -13.18, 38.47], [-6.33, -15.38, 36.54], [-7.62, -13.18, 35.73], [-6.32, -15.38, 33.84], [-7.61, -13.17, 33.05], [-5.0, -13.16, 31.13], [-6.29, -15.37, 29.25], [-7.64, -13.13, 28.91]], "relaxed_positions_A": [[-5.78, -9.64, 7.61], [-3.85, -7.71, 8.03], [-7.71, -11.57, 10.01], [-7.72, -11.57, 11.98], [-5.78, -9.64, 12.36], [-7.71, -11.57, 14.6], [-5.78, -9.64, 14.99], [-5.78, -9.64, 16.98], [-5.78, -9.64, 18.96], [-7.71, -11.57, 19.36], [-5.78, -9.64, 21.59], [-3.85, -7.71, 22.16], [-7.68, -11.59, 23.75], [-7.63, -11.6, 25.68], [-5.75, -9.7, 26.17], [-5.78, -5.78, 7.61], [-3.85, -3.85, 8.03], [-7.71, -7.71, 10.01], [-7.72, -7.71, 11.98], [-5.78, -5.78, 12.36], [-7.71, -7.71, 14.6], [-5.78, -5.78, 14.99], [-5.78, -5.78, 16.98], [-5.78, -5.78, 18.96], [-7.71, -7.71, 19.36], [-5.78, -5.78, 21.59], [-3.86, -3.87, 21.78], [-7.72, -7.82, 24.12], [-7.73, -7.89, 26.12], [-5.73, -5.61, 26.09], [-5.78, -1.93, 7.61], [-7.7, -15.42, 8.03], [-7.71, -3.85, 10.01], [-7.72, -3.86, 11.98], [-5.78, -1.93, 12.36], [-7.71, -3.86, 14.6], [-5.78, -1.93, 14.99], [-5.78, -1.93, 16.98], [-5.78, -1.93, 18.96], [-7.71, -3.86, 19.36], [-5.78, -1.93, 21.59], [-7.72, -15.42, 21.8], [-7.72, -3.83, 24.15], [-7.67, -3.84, 26.16], [-5.62, -1.9, 26.15], [-9.63, -9.64, 7.61], [-7.7, -7.71, 8.03], [-3.85, -11.57, 10.01], [-3.86, -11.57, 11.98], [-9.64, -9.64, 12.36], [-3.86, -11.57, 14.6], [-9.64, -9.64, 14.99], [-9.64, -9.64, 16.98], [-9.64, -9.64, 18.96], [-3.86, -11.57, 19.36], [-9.64, -9.64, 21.59], [-7.71, -7.72, 22.15], [-3.86, -11.57, 24.15], [-3.82, -11.54, 26.16], [-9.58, -9.79, 26.1], [-1.92, -5.78, 7.61], [-7.7, -3.85, 8.03], [-3.85, -7.71, 10.01], [-3.86, -7.71, 11.98], [-1.93, -5.78, 12.36], [-3.86, -7.71, 14.6], [-1.93, -5.78, 14.99], [-1.93, -5.78, 16.98], [-1.93, -5.78, 18.96], [-3.86, -7.71, 19.36], [-1.93, -5.78, 21.59], [-7.73, -3.85, 22.18], [-3.87, -7.59, 24.13], [-3.88, -7.51, 26.12], [-1.88, -5.71, 26.2], [-1.92, -1.93, 7.61], [-11.56, -15.42, 8.03], [-3.85, -3.85, 10.01], [-3.86, -3.86, 11.98], [-1.93, -1.93, 12.36], [-3.86, -3.86, 14.6], [-1.93, -1.93, 14.99], [-1.93, -1.93, 16.98], [-1.93, -1.93, 18.96], [-3.86, -3.86, 19.36], [-1.93, -1.93, 21.59], [-0.02, 0.0, 22.24], [-3.82, -3.83, 23.75], [-3.77, -3.82, 25.68], [-1.96, -1.91, 26.36], [-5.78, -13.49, 7.61], [-3.85, -11.56, 8.03], [-7.71, -15.42, 10.01], [-3.86, -0.0, 11.98], [-5.78, -13.5, 12.36], [-3.86, 0.0, 14.6], [-5.78, -13.5, 14.99], [-5.78, -13.5, 16.98], [-5.78, -13.5, 18.96], [-3.86, 0.0, 19.36], [-5.78, -13.5, 21.59], [-3.87, -11.57, 22.18], [-3.81, 0.0, 23.76], [-7.61, -15.42, 25.7], [-5.81, -13.49, 26.35], [-9.63, -13.49, 7.61], [-7.7, -11.56, 8.03], [-11.56, -15.42, 10.01], [-0.01, -0.0, 11.98], [-9.64, -13.5, 12.36], [0.0, 0.0, 14.6], [-9.64, -13.5, 14.99], [-9.64, -13.5, 16.98], [-9.64, -13.5, 18.96], [0.0, 0.0, 19.36], [-9.64, -13.5, 21.59], [-7.72, -11.56, 21.78], [-11.56, -15.42, 24.21], [-11.49, -15.41, 26.21], [-9.48, -13.51, 26.15], [-6.35, -2.17, 48.44], [-11.5, -15.39, 47.87], [-8.92, -15.39, 45.86], [-6.36, -2.17, 43.95], [-11.5, -15.39, 43.15], [-6.35, -2.17, 41.25], [-11.5, -15.39, 40.45], [-8.93, -15.39, 38.52], [-6.36, -2.17, 36.58], [-11.5, -15.39, 35.78], [-6.35, -2.17, 33.88], [-11.51, -15.39, 33.11], [-8.98, -15.39, 31.24], [-6.37, -2.12, 29.28], [-11.45, -15.4, 28.26], [-2.5, -4.37, 48.44], [-3.79, -2.17, 47.87], [-1.21, -2.17, 45.86], [-2.5, -4.37, 43.95], [-3.79, -2.17, 43.15], [-2.5, -4.37, 41.25], [-3.79, -2.17, 40.45], [-1.22, -2.17, 38.52], [-2.5, -4.37, 36.58], [-3.79, -2.17, 35.78], [-2.5, -4.37, 33.88], [-3.79, -2.18, 33.06], [-1.16, -2.18, 31.18], [-2.51, -4.43, 29.1], [-3.8, -2.2, 28.97], [-2.5, -8.78, 48.44], [-3.79, -6.58, 47.87], [-8.92, -6.58, 45.86], [-2.5, -8.78, 43.95], [-3.79, -6.58, 43.15], [-2.5, -8.78, 41.25], [-3.79, -6.58, 40.45], [-8.93, -6.58, 38.52], [-2.5, -8.78, 36.58], [-3.79, -6.58, 35.78], [-2.5, -8.78, 33.88], [-3.79, -6.59, 33.07], [-8.96, -6.56, 31.08], [-2.5, -8.91, 29.13], [-3.92, -7.02, 28.17], [-6.35, -6.58, 48.44], [-7.65, -4.37, 47.87], [-5.07, -4.37, 45.86], [-6.36, -6.58, 43.95], [-7.65, -4.37, 43.15], [-6.35, -6.58, 41.25], [-7.64, -4.37, 40.45], [-5.07, -4.37, 38.52], [-6.36, -6.58, 36.58], [-7.65, -4.37, 35.78], [-6.35, -6.58, 33.88], [-7.64, -4.38, 33.08], [-5.09, -4.46, 31.14], [-6.36, -6.45, 29.13], [-7.66, -4.14, 28.25], [-10.21, -13.19, 48.44], [-3.79, -10.98, 47.87], [-8.92, -10.98, 45.86], [-10.21, -13.19, 43.95], [-3.79, -10.98, 43.15], [-10.21, -13.19, 41.25], [-3.79, -10.98, 40.45], [-8.93, -10.98, 38.52], [-10.21, -13.19, 36.58], [-3.79, -10.98, 35.78], [-10.21, -13.19, 33.88], [-3.79, -10.97, 33.08], [-8.95, -10.9, 31.15], [-10.23, -13.25, 29.28], [-3.81, -11.22, 28.25], [-6.35, -10.98, 48.44], [-7.65, -8.78, 47.87], [-5.07, -8.78, 45.86], [-6.36, -10.98, 43.95], [-7.65, -8.78, 43.15], [-6.35, -10.98, 41.25], [-7.64, -8.78, 40.45], [-5.07, -8.78, 38.52], [-6.36, -10.98, 36.58], [-7.65, -8.78, 35.78], [-6.35, -10.98, 33.88], [-7.64, -8.77, 33.07], [-5.1, -8.79, 31.08], [-6.37, -10.92, 29.1], [-7.76, -8.38, 28.18], [-6.35, -15.39, 48.44], [-7.65, -13.19, 47.87], [-5.07, -13.19, 45.86], [-6.36, -15.39, 43.95], [-7.65, -13.19, 43.15], [-6.35, -15.39, 41.25], [-7.64, -13.19, 40.45], [-5.07, -13.19, 38.52], [-6.36, -15.39, 36.58], [-7.65, -13.19, 35.78], [-6.35, -15.39, 33.88], [-7.64, -13.18, 33.06], [-5.02, -13.17, 31.18], [-6.32, -15.39, 29.22], [-7.66, -13.15, 28.96]], "largest_force_eV_per_A": 0.019}, "run_times": ["structure search with the learned potential PET-MAD and D3 (225 atoms): 373 s on 16 vCPUs (Intel Xeon).", "r²SCAN+rVV10 potentials and edges of a bulk crystal in our DFT code, 2 runs (5 atoms): 5 to 7 s each on 16 vCPUs (AMD EPYC).", "HSE06 band edges of a bulk crystal in our DFT code, 2 runs (5 atoms): 10 to 12 s each on 16 vCPUs (AMD EPYC).", "r²SCAN+rVV10 relaxation of a slab in our DFT code, 3 runs (105 to 225 atoms): 116 to 1,088 s each on 16 vCPUs (AMD EPYC, Intel Xeon).", "r²SCAN+rVV10 single point of a slab in our DFT code, 3 runs (105 to 225 atoms): 120 to 762 s each on 16 vCPUs (AMD EPYC, Intel Xeon)."]}